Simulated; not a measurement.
{"property": "segregation of a dopant, solute or vacancy to a planar fault", "host": "Si", "host_structure": "hexagonal-diamond", "fault": "I3 (T2) stacking fault on (0 0 0 1)", "guest": "Ga on a site of Si, at a charge of −1", "series": ["Guests on sites of Si at the I3 (T2) stacking fault on (0 0 0 1) in hexagonal-diamond Si"], "definition": "A segregation energy is that of the cell with the guest at a site, less that with it at the reference, 14.6 Å from the fault's middle. A negative one means that the fault binds the guest. The cell has a uniform background of opposite charge, and no free carriers. The record is for this charge alone, which needn't be the stable one.", "method": "r²SCAN in VASP 6.6.1, with plane waves and PAW, in a fixed periodic cell of 240 sites, in which the faults lie 32 Å apart and the guest 13.3 Å from its images. The learned potential PET-MAD, which knows no charge, relaxed 24 starts, with the guest or its neighbours pushed off each site. r²SCAN relaxed every atom, from each ideal site, shaken and without symmetry. It took the PAW files Si and Ga_d, and our own optimiser moved the atoms. Any Bader charges are critic2's, on VASP's grid, and any moments are within the PAW spheres. The plane waves had a cutoff of 350 eV, with Gaussian smearing of 0.01 eV, and energies are taken to zero width. The k-mesh was 2×2×1, shifted off Γ. Each final structure was run with and without spin, unless it had closed shells and a gap of over 0.4 eV, and the lower state kept. HSE06 and PBEsol repeated the main sites as single points on r²SCAN's structures, at 350 and 350 eV. The structures were scaled by 0.999 for PBEsol, which brings the pure host to that functional's own volume. HSE06 began from r²SCAN's spin, at the one k-point (¼, ¼, ¼) and with a coarser grid for the orbitals, and its energies add r²SCAN's change from those to its own mesh and grid. There is no spin–orbit coupling, and no vibration or temperature. Neighbours are listed out to 2.87 Å, or to 1.22 times the nearest one's distance if that is more. The clean fault's and the perfect crystal's values are from smaller cells, with their own meshes and cutoffs. VASP's warning BRMIX is harmless where it comes from starting a charged cell with neutral atoms' densities.", "known_errors": "No segregation energy has been checked against a measurement. Wider or longer cells moved ten guests' energies by 0.003 eV (3%) on average, and at most by 0.019. A search with about three times the starts, and harder shakes, changed one of 32 cases drawn at random by over 0.01 eV: an interstitial H, by 0.08. None of those guests had a lone pair. Any checks and tests that are quoted were made in another program, our DFT code, on like cells. On 33 cases in semiconductors, the two programs' segregation energies differed on average by 0.005 eV (2%) in r²SCAN and 0.004 (2%) in HSE06, and at most by 0.04 of 1.5 eV.", "segregation_energy_on_the_site_nearest_the_fault's_middle_eV": {"r2SCAN": 0.007, "HSE06": 0.009, "PBEsol": 0.006}, "agreement": "Every method is within 0.01 of zero.", "sites": [{"height_ang": -1.19, "segregation_energy_eV": {"r2SCAN": 0.007, "HSE06": 0.009, "PBEsol": 0.006}, "r2SCAN": {"without_the_guest": {"stacking": "hexagonal", "neighbours_ang": "3 Si at 2.349, 1 Si at 2.372"}, "neighbours_ang": "3 Si at 2.370, 1 Si at 2.392", "move_off_the_site_ang": 0.01, "bader_charge_e": 0.1, "gap_on_a_mesh_that_misses_the_band_edges_eV": 0.84}}, {"height_ang": -1.98, "segregation_energy_eV": {"r2SCAN": 0.027, "HSE06": 0.031, "PBEsol": 0.025}, "r2SCAN": {"without_the_guest": {"stacking": "cubic", "neighbours_ang": "4 Si at 2.350"}, "neighbours_ang": "4 Si at 2.372", "move_off_the_site_ang": 0.0, "bader_charge_e": 0.1, "gap_on_a_mesh_that_misses_the_band_edges_eV": 0.83}}, {"height_ang": -4.33, "segregation_energy_eV": {"r2SCAN": 0.027}, "r2SCAN": {"without_the_guest": {"stacking": "cubic", "neighbours_ang": "4 Si at 2.350"}, "neighbours_ang": "4 Si at 2.371", "move_off_the_site_ang": 0.0, "bader_charge_e": 0.1, "gap_on_a_mesh_that_misses_the_band_edges_eV": 0.79}}, {"height_ang": -5.13, "segregation_energy_eV": {"r2SCAN": 0.007, "HSE06": 0.009, "PBEsol": 0.005}, "r2SCAN": {"without_the_guest": {"stacking": "hexagonal", "neighbours_ang": "3 Si at 2.349, 1 Si at 2.371"}, "neighbours_ang": "3 Si at 2.369, 1 Si at 2.390", "move_off_the_site_ang": 0.0, "bader_charge_e": 0.1, "gap_on_a_mesh_that_misses_the_band_edges_eV": 0.78}}, {"height_ang": -13.83, "segregation_energy_eV": {"r2SCAN": 0.0}, "r2SCAN": {"without_the_guest": {"stacking": "hexagonal", "neighbours_ang": "3 Si at 2.351, 1 Si at 2.369"}, "neighbours_ang": "3 Si at 2.375, 1 Si at 2.386", "move_off_the_site_ang": 0.01, "bader_charge_e": 0.1, "gap_on_a_mesh_that_misses_the_band_edges_eV": 0.68}}, {"height_ang": 14.63, "role": "the reference", "stands_at_eV": 0.0, "r2SCAN": {"without_the_guest": {"stacking": "hexagonal", "neighbours_ang": "3 Si at 2.351, 1 Si at 2.369"}, "neighbours_ang": "3 Si at 2.374, 1 Si at 2.387", "move_off_the_site_ang": 0.0, "bader_charge_e": 0.1, "gap_on_a_mesh_that_misses_the_band_edges_eV": 0.67}}], "clean_fault_r2SCAN": {"energy_mJ_per_m2": -84.4, "expansion_along_the_normal_ang": -0.052, "volume_for_each_site_ang3": 20.08}, "perfect_crystal_r2SCAN": {"space_group": "P6_3/mmc (194)", "unstrained_cell_to_which_the_indices_refer": {"a_ang": 3.829, "b_ang": 3.829, "c_ang": 6.337, "alpha": 90.0, "beta": 90.0, "gamma": 120.0}, "bulk_modulus_at_fixed_shape_and_sites_GPa": 97, "unstrained_gap_on_its_own_denser_mesh_eV": 0.62}, "structures_r2SCAN": {"about": "The atoms are those nearest the guest, in Å from it, with z along the fault's normal.", "cell_ang": [[11.487, -6.632, 0.0], [0.0, 13.264, 0.0], [0.0, 0.0, 31.632]], "at_a_height_of_-1.19_ang": ["Ga 0.000 0.000 0.000", "Si -1.930 -1.114 -0.804", "Si 0.000 2.229 -0.804", "Si 1.930 -1.114 -0.804", "Si 0.000 0.000 2.392", "Si 1.932 -3.313 -0.019", "Si 1.903 3.330 -0.020", "Si 3.836 -0.017 -0.019", "Si -1.933 -3.313 -0.019", "Si -3.836 -0.017 -0.019", "Si -1.904 3.330 -0.020", "Si 0.000 2.227 -3.143", "Si 1.929 -1.114 -3.144", "Si -1.930 -1.115 -3.144", "Si 1.905 -1.100 3.173", "Si -1.906 -1.101 3.173", "Si 0.000 2.201 3.173"], "at_the_reference": ["Ga 0.000 0.000 0.000", "Si -1.933 -1.116 -0.811", "Si 0.000 2.231 -0.811", "Si 1.933 -1.116 -0.811", "Si 0.000 -0.001 2.387", "Si 1.903 3.330 -0.018", "Si 3.835 -0.018 -0.018", "Si -1.904 3.329 -0.018", "Si 1.932 -3.314 -0.018", "Si -3.836 -0.018 -0.018", "Si -1.933 -3.314 -0.018", "Si -1.905 -1.100 3.178", "Si 1.905 -1.101 3.177", "Si 0.000 2.200 3.177", "Si 0.000 2.221 -3.168", "Si -1.924 -1.112 -3.168", "Si 1.924 -1.112 -3.168", "Si 0.000 -0.001 -3.954"]}, "run_times": ["r²SCAN relaxation of the perfect crystal, in VASP (4 atoms): 144 s on 16 vCPUs (AMD EPYC).", "r²SCAN relaxation of a fault, with single points of it and of the perfect crystal, in VASP (20 atoms): 182 s on 32 vCPUs (AMD EPYC).", "a search of a guest's sites and forms on the learned potential PET-MAD (240 atoms): 89 s on 16 vCPUs (AMD EPYC).", "r²SCAN runs of the wide cell without a guest, in VASP, 2 runs (240 atoms): 770 to 2,358 s each on 32 vCPUs (AMD EPYC).", "r²SCAN relaxation and single point of a guest at one site, in VASP, 6 runs (240 atoms): 2,132 to 3,658 s each on 32 vCPUs (AMD EPYC, Intel Xeon).", "HSE06 single points on r²SCAN's structures, in VASP, 4 runs (240 atoms): 2,072 to 2,804 s each on 32 vCPUs (AMD EPYC, Intel Xeon).", "PBEsol search for the perfect crystal's volume, in VASP (4 atoms): 27 s on 16 vCPUs (AMD EPYC).", "PBEsol single points on r²SCAN's structures, in VASP, 4 runs (240 atoms): 388 to 1,205 s each on 32 vCPUs (AMD EPYC, Intel Xeon)."]}